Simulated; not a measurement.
{"series": "On metals with an adatom, a metal atom takes 3 acac", "what_changes": "the surface", "about": "These values are gathered from the members' own records, and the series may have further members that aren't given here. A pair of members is compared in the methods that have both. The methods disagree on it if two put it in opposite orders, each by more than any stated margin, and it's otherwise too close to tell if one is within that margin. Signs are counted likewise. A percentage is null where the mean size is within the margin. Agreement between methods doesn't show that they're right.", "quantities": [{"quantity": "the energy to take up the last ligand from its acid, in eV", "methods_and_checks": ["A model of a step in thermal atomic layer etching. Materials and reagents are varied systematically, so this pair needn't be a known or workable etch. Each value is the energy of its equation's right side less the left, so a large positive one is a very unfavourable step. What isn't in square brackets is a gas. Each gas is the one written molecule, though some would condense or form dimers, as those of Al and Ga do strongly. Plane-wave PAW DFT, with no zero-point terms. Learned potentials proposed the structures, r²SCAN+rVV10 converged them, and any other method is a single point on those. RPBE has no dispersion term, so can put a state that dispersion binds, as it does a large adsorbed molecule, far too high. This sort of step hasn't been checked against measurements on surfaces."], "members": [{"member": "Ir(111) with an adatom", "note": "[Ir with 2 acac] + Hacac → [Ir with 3 acac] + 0.5 H₂. A ligand's carbon atoms bond to the terrace. acac is acetylacetonate.", "r²SCAN+rVV10": -1.13, "rev-vdW-DF2": -0.75, "RPBE": 1.8}, {"member": "Mo(110) with an adatom", "note": "[Mo with 2 acac] + Hacac → [Mo with 3 acac] + 0.5 H₂. A ligand's carbon atoms bond to the terrace. The surface has reduced one acac or more, by their Bader charges. acac is acetylacetonate. By a learned potential, the surface with 3 acac on its Mo atom is metastable by about 1.8 eV.", "r²SCAN+rVV10": -2.16, "rev-vdW-DF2": -1.89, "RPBE": -0.69}, {"member": "Rh(111) with an adatom", "note": "[Rh with 2 acac] + Hacac → [Rh with 3 acac] + 0.5 H₂. A ligand's carbon atoms bond to the terrace. acac is acetylacetonate. By a learned potential, the surface with 3 acac on its Rh atom is metastable by about 0.3 eV. Its own record lists a doubt.", "r²SCAN+rVV10": -0.97, "rev-vdW-DF2": -0.57, "RPBE": 1.3}, {"member": "Ru(0001) with an adatom", "note": "[Ru with 2 acac] + Hacac → [Ru with 3 acac] + 0.5 H₂. A ligand's carbon atoms bond to the terrace. acac is acetylacetonate. Its own record lists a doubt.", "r²SCAN+rVV10": -1.27, "rev-vdW-DF2": -0.85, "RPBE": 1.14}], "agreement": {"margin": 0.03, "all methods but RPBE": {"on_each_member's_sign": {"agree": 4, "disagree": 0}, "on_each_pair's_order": {"agree": 6, "disagree": 0}}, "all methods": {"on_each_member's_sign": {"agree": 1, "disagree": 3}, "on_each_pair's_order": {"agree": 5, "disagree": 1}}, "rev-vdW-DF2 against r²SCAN+rVV10": {"on_each_member's_sign": {"agree": 4, "disagree": 0}, "on_each_pair's_order": {"agree": 6, "disagree": 0}, "mean_difference": 0.368, "mean_absolute_difference_as_percent_of_the_mean_size": 26.6, "mean_absolute_difference_in_changes_between_members_as_percent_of_their_mean_size": 12.7}, "RPBE against r²SCAN+rVV10": {"on_each_member's_sign": {"agree": 1, "disagree": 3}, "on_each_pair's_order": {"agree": 5, "disagree": 1}, "mean_difference": 2.27, "mean_absolute_difference_as_percent_of_the_mean_size": 164.2, "mean_absolute_difference_in_changes_between_members_as_percent_of_their_mean_size": 121.8}}}, {"quantity": "the energy for the atom to leave with its ligands, in eV", "methods_and_checks": ["A model of a step in thermal atomic layer etching. Materials and reagents are varied systematically, so this pair needn't be a known or workable etch. Each value is the energy of its equation's right side less the left, so a large positive one is a very unfavourable step. What isn't in square brackets is a gas. Each gas is the one written molecule, though some would condense or form dimers, as those of Al and Ga do strongly. Plane-wave PAW DFT, with no zero-point terms. Learned potentials proposed the structures, r²SCAN+rVV10 converged them, and any other method is a single point on those. RPBE has no dispersion term, so can put a state that dispersion binds, as it does a large adsorbed molecule, far too high. This sort of step hasn't been checked against measurements on surfaces."], "members": [{"member": "Ir(111) with an adatom", "note": "[Ir with 3 acac] → [flat surface] + Ir(acac)₃. A ligand's carbon atoms bond to the terrace.", "r²SCAN+rVV10": 3.91, "rev-vdW-DF2": 3.03, "RPBE": -1.78}, {"member": "Mo(110) with an adatom", "note": "[Mo with 3 acac] → [flat surface] + Mo(acac)₃. A ligand's carbon atoms bond to the terrace. The surface has reduced one acac or more, by their Bader charges. By a learned potential, the surface with 3 acac on its Mo atom is metastable by about 1.8 eV.", "r²SCAN+rVV10": 7.63, "rev-vdW-DF2": 7.13, "RPBE": 2.25}, {"member": "Rh(111) with an adatom", "note": "[Rh with 3 acac] → [flat surface] + Rh(acac)₃. A ligand's carbon atoms bond to the terrace. By a learned potential, the surface with 3 acac on its Rh atom is metastable by about 0.3 eV. Its own record lists a doubt.", "r²SCAN+rVV10": 4.07, "rev-vdW-DF2": 3.03, "RPBE": -1.93}, {"member": "Ru(0001) with an adatom", "note": "[Ru with 3 acac] → [flat surface] + Ru(acac)₃. A ligand's carbon atoms bond to the terrace. Its own record lists a doubt.", "r²SCAN+rVV10": 4.42, "rev-vdW-DF2": 3.62, "RPBE": -1.65}], "agreement": {"margin": 0.03, "all methods but RPBE": {"on_each_member's_sign": {"agree": 4, "disagree": 0}, "on_each_pair's_order": {"agree": 5, "disagree": 0, "too_close_to_tell": 1}}, "all methods": {"on_each_member's_sign": {"agree": 1, "disagree": 3}, "on_each_pair's_order": {"agree": 5, "disagree": 1}}, "rev-vdW-DF2 against r²SCAN+rVV10": {"on_each_member's_sign": {"agree": 4, "disagree": 0}, "on_each_pair's_order": {"agree": 5, "disagree": 0, "too_close_to_tell": 1}, "mean_difference": -0.805, "mean_absolute_difference_as_percent_of_the_mean_size": 16.1, "mean_absolute_difference_in_changes_between_members_as_percent_of_their_mean_size": 14.8}, "RPBE against r²SCAN+rVV10": {"on_each_member's_sign": {"agree": 1, "disagree": 3}, "on_each_pair's_order": {"agree": 5, "disagree": 1}, "mean_difference": -5.79, "mean_absolute_difference_as_percent_of_the_mean_size": 115.5, "mean_absolute_difference_in_changes_between_members_as_percent_of_their_mean_size": 20.7}}}, {"quantity": "the energy of the whole removal from this site, in eV", "methods_and_checks": ["A model of a step in thermal atomic layer etching. Materials and reagents are varied systematically, so this pair needn't be a known or workable etch. Each value is the energy of its equation's right side less the left, so a large positive one is a very unfavourable step. What isn't in square brackets is a gas. Each gas is the one written molecule, though some would condense or form dimers, as those of Al and Ga do strongly. Plane-wave PAW DFT, with no zero-point terms. Learned potentials proposed the structures, r²SCAN+rVV10 converged them, and any other method is a single point on those. RPBE has no dispersion term, so can put a state that dispersion binds, as it does a large adsorbed molecule, far too high. This sort of step hasn't been checked against measurements on surfaces."], "members": [{"member": "Ir(111) with an adatom", "note": "[surface] + 3 Hacac → [flat surface] + Ir(acac)₃ + 1.5 H₂.", "r²SCAN+rVV10": -0.87, "rev-vdW-DF2": -0.61, "RPBE": 0.08}, {"member": "Mo(110) with an adatom", "note": "[surface] + 3 Hacac → [flat surface] + Mo(acac)₃ + 1.5 H₂.", "r²SCAN+rVV10": -1.86, "rev-vdW-DF2": -1.22, "RPBE": -0.82}, {"member": "Rh(111) with an adatom", "note": "[surface] + 3 Hacac → [flat surface] + Rh(acac)₃ + 1.5 H₂. Its own record lists a doubt.", "r²SCAN+rVV10": -1.01, "rev-vdW-DF2": -0.8, "RPBE": 0.01}, {"member": "Ru(0001) with an adatom", "note": "[surface] + 3 Hacac → [flat surface] + Ru(acac)₃ + 1.5 H₂. Its own record lists a doubt.", "r²SCAN+rVV10": -0.87, "rev-vdW-DF2": -0.57, "RPBE": 0.03}], "agreement": {"margin": 0.03, "all methods but RPBE": {"on_each_member's_sign": {"agree": 4, "disagree": 0}, "on_each_pair's_order": {"agree": 5, "disagree": 0, "too_close_to_tell": 1}}, "all methods": {"on_each_member's_sign": {"agree": 1, "disagree": 1, "too_close_to_tell": 2}, "on_each_pair's_order": {"agree": 4, "disagree": 1, "too_close_to_tell": 1}}, "rev-vdW-DF2 against r²SCAN+rVV10": {"on_each_member's_sign": {"agree": 4, "disagree": 0}, "on_each_pair's_order": {"agree": 5, "disagree": 0, "too_close_to_tell": 1}, "mean_difference": 0.353, "mean_absolute_difference_as_percent_of_the_mean_size": 30.6, "mean_absolute_difference_in_changes_between_members_as_percent_of_their_mean_size": 42.8}, "RPBE against r²SCAN+rVV10": {"on_each_member's_sign": {"agree": 1, "disagree": 1, "too_close_to_tell": 2}, "on_each_pair's_order": {"agree": 4, "disagree": 0, "too_close_to_tell": 2}, "mean_difference": 0.978, "mean_absolute_difference_as_percent_of_the_mean_size": 84.8, "mean_absolute_difference_in_changes_between_members_as_percent_of_their_mean_size": 15.8}}}, {"quantity": "the energy of the whole removal from the bulk crystal, in eV", "methods_and_checks": ["A model of a step in thermal atomic layer etching. Materials and reagents are varied systematically, so this pair needn't be a known or workable etch. Each value is the energy of its equation's right side less the left, so a large positive one is a very unfavourable step. What isn't in square brackets is a gas. Each gas is the one written molecule, though some would condense or form dimers, as those of Al and Ga do strongly. Plane-wave PAW DFT, with no zero-point terms. Learned potentials proposed the structures, r²SCAN+rVV10 converged them, and any other method is a single point on those. RPBE has no dispersion term, so can put a state that dispersion binds, as it does a large adsorbed molecule, far too high. This sort of step hasn't been checked against measurements on surfaces."], "members": [{"member": "Ir(111) with an adatom", "note": "[Ir's share of the crystal] + 3 Hacac → Ir(acac)₃ + 1.5 H₂. It doesn't depend on the face.", "r²SCAN+rVV10": 1.27, "rev-vdW-DF2": 1.38, "RPBE": 1.87}, {"member": "Mo(110) with an adatom", "note": "[Mo's share of the crystal] + 3 Hacac → Mo(acac)₃ + 1.5 H₂. It doesn't depend on the face.", "r²SCAN+rVV10": -0.93, "rev-vdW-DF2": -0.34, "RPBE": -0.05}, {"member": "Rh(111) with an adatom", "note": "[Rh's share of the crystal] + 3 Hacac → Rh(acac)₃ + 1.5 H₂. It doesn't depend on the face. Its own record lists a doubt.", "r²SCAN+rVV10": 0.58, "rev-vdW-DF2": 0.82, "RPBE": 1.31}, {"member": "Ru(0001) with an adatom", "note": "[Ru's share of the crystal] + 3 Hacac → Ru(acac)₃ + 1.5 H₂. It doesn't depend on the face. Its own record lists a doubt.", "r²SCAN+rVV10": 0.86, "rev-vdW-DF2": 1.16, "RPBE": 1.62}], "agreement": {"margin": 0.03, "all methods but RPBE": {"on_each_member's_sign": {"agree": 4, "disagree": 0}, "on_each_pair's_order": {"agree": 6, "disagree": 0}}, "all methods": {"on_each_member's_sign": {"agree": 4, "disagree": 0}, "on_each_pair's_order": {"agree": 6, "disagree": 0}}, "rev-vdW-DF2 against r²SCAN+rVV10": {"on_each_member's_sign": {"agree": 4, "disagree": 0}, "on_each_pair's_order": {"agree": 6, "disagree": 0}, "mean_difference": 0.31, "mean_absolute_difference_as_percent_of_the_mean_size": 34.1, "mean_absolute_difference_in_changes_between_members_as_percent_of_their_mean_size": 21.8}, "RPBE against r²SCAN+rVV10": {"on_each_member's_sign": {"agree": 4, "disagree": 0}, "on_each_pair's_order": {"agree": 6, "disagree": 0}, "mean_difference": 0.743, "mean_absolute_difference_as_percent_of_the_mean_size": 81.6, "mean_absolute_difference_in_changes_between_members_as_percent_of_their_mean_size": 12.6}}}]}